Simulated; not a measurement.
{"formula": "Ca2Zr7O16", "space_group": "R-3", "property": "effective masses", "method": {"name": "r²SCAN without spin–orbit coupling or phonons, as the bare bands' conductivity masses, averaged over each edge's carriers at 300 K", "program": "The DFT code and BoltzTraP2 26.3.1"}, "notes": ["A carrier's mass is the harmonic mean over directions.", "The distance to the next band is the least at one k-point, among the states within 0.1 eV of the edge.", "Values are capped at 50 mₑ. A heavier mass is only rough, and the interpolation's noise can make it far too light.", "Coordinates of k are in the reciprocal axes of the conventional cell.", "The remaining notes are on the crystal's structure and ground state.", "The gap in r²SCAN is typically 20 to 30% too narrow, by our tests."], "caution": "Some of these results are doubtful; see the notes after them.", "structure": {"cell": {"a": 6.368, "c": 26.512}, "sites": [["Ca", "6c", 0, 0, 0.3332], ["Zr", "3a", 0, 0, 0], ["Zr", "18f", 0.001, 0.3734, 0.8862], ["O", "6c", 0, 0, 0.2387], ["O", "6c", 0, 0, 0.425], ["O", "18f", 0.0084, 0.2901, 0.9599], ["O", "18f", 0.0141, 0.2906, 0.1361]], "relaxed_in": "r²SCAN", "starting_structure": "a guess, made by putting other elements into another crystal's structure, and relaxing or resizing it with learned potentials"}, "values": {"electron_mass_mₑ": 4.2, "electron_masses_by_direction_mₑ": {"in the ab plane": 6.6, "along c": 2.5}, "electron_density_of_states_mass_mₑ": 9.9, "effective_density_of_conduction_states_at_300_K_per_cm3": 7.8e+20, "conduction_bottom_at": "zone-boundary point k = (0, 0.5, 1)", "distance_to_the_next_conduction_band_eV": 0.1, "hole_mass_mₑ": 3.9, "hole_masses_by_direction_mₑ": {"in the ab plane": 2.6, "along c": "over 50"}, "hole_density_of_states_mass_mₑ": 4.4, "effective_density_of_valence_states_at_300_K_per_cm3": 2.3e+20, "valence_top_at": "zone-boundary point k = (0, 0, 1.5)", "distance_to_the_next_valence_band_eV": 0.18}, "ground_state": {"method": "r²SCAN", "program": "dft", "energy_above_hull_meV_per_atom": 0, "magnetic_order": "none"}, "notes_on_the_results": {"notes": ["Holes, whose edge lies at the zone-boundary point k = (0, 0, 1.5): 2.64 mₑ in the ab plane and 55 along c, with a harmonic mean of 3.87. Their density-of-states mass, with all bands and valleys, is 4.40 mₑ. At the edge's own wavevector, the next band lies 0.50 eV lower. Among the states within 0.1 eV of the edge, that vertical distance falls to about 0.18 eV."], "on_the_method": {"known_error": "We have no test on bands as narrow as its electrons' and holes', whose masses depend strongly on the functional, and whose real carriers often hop as small polarons."}}, "run_times": {"this_property": ["r²SCAN single point with band energies, 5 runs (25 atoms, 32 k-points): from 9 s (bands at 35 k-points) to 43 s (bands at 271 k-points) on 16 vCPUs, summing to 2.6 min.", "r²SCAN single point with band energies (25 atoms, 32 k-points, bands at 1 k-point): 7 s on 4 vCPUs (AMD EPYC).", "BoltzTraP2, band interpolation and Boltzmann transport (25 atoms, 10 bands, 425 irreducible k-points): 7 s on 4 vCPUs (AMD EPYC).", "Together these used 42 vCPU-minutes."]}}